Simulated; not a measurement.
{"formula": "Fr2LiGdBr6", "space_group": "Fm-3m", "property": "effective masses", "method": {"name": "r²SCAN+rVV10 without spin–orbit coupling or phonons, as the bare bands' conductivity masses, averaged over each edge's carriers at 300 K", "program": "The DFT code and BoltzTraP2 26.3.1", "known_error": "We have no test on magnets or on bands as narrow as its electrons', whose masses depend strongly on the functional, and whose real carriers often hop as small polarons."}, "notes": ["The distance to the next band is the least at one k-point, among the states within 0.1 eV of the edge.", "A density-of-states mass is that of one band with both spins which would hold as many carriers.", "Spin–orbit coupling on its heavy atoms can change the masses markedly.", "Spin–orbit coupling splits a degenerate valence top, and in our tests on nine cubic crystals made the holes' density-of-states mass 1.8 times lighter.", "The moments are held in their order, which a real crystal may have lost at 300 K. Another order, even of nearly the same energy, can halve or double a heavy mass.", "Values are capped at 50 mₑ. A heavier mass is only rough, and the interpolation's noise can make it far too light.", "The remaining notes are on the crystal's structure and ground state.", "Nearly all the compounds of Fr from which the hull is built are copies of like elements' compounds, so a missing competing phase is likelier than usual.", "The gap of a halide in r²SCAN+rVV10 is typically 25 to 35% too narrow, by our tests.", "With spin–orbit coupling a gap in r²SCAN+rVV10 is usually too narrow, so it needn't be nearer the real one than the gap without.", "r²SCAN+rVV10 can choose the wrong magnetic order, or give one to a crystal that really has none."], "caution": "Some of these results are doubtful; see the notes after them.", "values": {"electron_mass_mₑ": "over 50", "electron_density_of_states_mass_mₑ": 27, "effective_density_of_conduction_states_at_300_K_per_cm3": 3.4e+21, "conduction_bottom_at": "Γ", "distance_to_the_next_conduction_band_of_its_spin_eV": 0.05, "distance_to_the_conduction_bottom_of_the_other_spin_eV": 0.93, "hole_mass_mₑ": 1.7, "hole_density_of_states_mass_mₑ": 6.5, "effective_density_of_valence_states_at_300_K_per_cm3": 4.2e+20, "valence_top_at": "Γ", "distance_to_the_next_valence_band_of_its_spin_eV": 0.0, "distance_to_the_valence_top_of_the_other_spin_eV": 0.0}, "structure": {"cell": {"a": 11.064}, "sites": [["Fr", "8c", 0.25, 0.25, 0.25], ["Li", "4a", 0, 0, 0], ["Gd", "4b", 0.5, 0.5, 0.5], ["Br", "24e", 0.2465, 0, 0]], "relaxed_in": "r²SCAN+rVV10", "starting_structure": "a guess, made by putting other elements into another crystal's structure, with its cell estimated from like compounds, by learned potentials and a fit to DFT's volumes"}, "ground_state": {"method": "r²SCAN+rVV10", "program": "dft", "energy_above_hull_meV_per_atom": 0, "magnetic_order": "ferromagnetic", "kind_of_order_is_decided_in_this_method": false}, "notes_on_the_results": {"notes": ["Electrons, whose edge lies at Γ: 940 mₑ in all directions. Their density-of-states mass, that of one band with both spins which would hold as many carriers as all their valleys do, is 26.5 mₑ. At the edge's own wavevector, the next band of its spin lies 0.07 eV higher. Among the states within 0.1 eV of the edge, that vertical distance falls to about 0.05 eV. The other spin's edge lies about 0.93 eV higher.", "Three bands of one spin meet at the valence top, to within 5 meV.", "HSE06 puts the conduction bottom in the other spin, so the electrons' masses may differ from these.", "The conduction bottom is probably gadolinium's empty 4f level, as it chiefly was in 161 of the 162 similar crystals with such heavy electrons whose edges we analysed. The electrons' masses then depend strongly on where that level falls, and in one repeat a second code's was nearly three times as heavy.", "The remaining notes are on the crystal's structure and ground state.", "The magnetic order is undecided, since the lowest states are too close to rank with confidence. The spins lie 7.8 Å or more apart and hardly couple, so they would be paramagnetic at all but the lowest temperatures."]}, "run_times": {"this_property": ["r²SCAN+rVV10 single point with band energies, 6 runs (10 atoms, 128 k-points, spin-polarised): from 27 s (bands at 84 k-points) to 58 s (bands at 320 k-points) on 16 vCPUs, summing to 4.0 min.", "r²SCAN+rVV10 single point with band energies (10 atoms, 128 k-points, bands at 1 k-point, spin-polarised): 49 s on 4 vCPUs (AMD EPYC).", "BoltzTraP2, band interpolation and Boltzmann transport (10 atoms, 19 bands, 283 irreducible k-points): 15 s on 4 vCPUs (AMD EPYC).", "Together these used 69 vCPU-minutes."]}}